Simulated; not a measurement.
{"material": "P-3m1 Sb₂Te(0001) on R-3m GeSb₂Te₄(0001)", "family": "metals on semiconductors and insulators", "design": {"substrate": "GeSb2Te4", "film": "Sb2Te", "fit": 1}, "method": "One abrupt interface between two stoichiometric slabs in vacuum, at 0 K, with the film strained to the substrate. Indices are on the axes of each space group's standard setting. Each crystal was relaxed beforehand in r²SCAN+rVV10 in VASP. The learned potential PET-MAD ranked its faces and endings, and with D3 chose the arrangement, and but for magnetic metals and some other magnets set the film's thinning and inner displacements and each slab's far face, which DFT holds as they are. r²SCAN+rVV10 in our DFT code (PAW, 480 eV, dipole correction) relaxed up to 6 Å on each side of the interface, and the same atoms of each slab alone, for up to three pairs of endings. The values are those of the pair with the highest work of separation less the cost of its two cuts, which is the potential's less what the bare slabs gain in DFT. Band edges are those of the unstrained bulk crystals in HSE06, plus any spin–orbit shift, lined up by the atoms' potentials in each slab's middle, and followed to the interface along any field there. The spin–orbit shifts of GeSb₂Te₄ are HSE06's own, on that build. They're how far the whole zone's edges move, against the mean potential, when the coupling is turned on.", "check_against_measurements": {"summary": "The barriers were compared with published measurements on 249 pairs, whatever face was measured and with a pair's two barriers related by its measured gap, and were 0.45 eV off for electrons and 0.53 for holes (root mean square), with the largest misses on wide gaps. Their differences between two substrates under one metal beat predicting none, though for electrons only narrowly without the gaps of over 5 eV, but those between two metals on one substrate didn't: they were 0.44 eV off against 0.38, though 70% of those measured at 0.2 eV or more had the right sign. The works were compared with those of 62 pairs, mostly from liquid drops on ceramics or glass and then raised by 28% (the median by which the solid metals' calculated surface energies exceed their liquids' measured surface tensions), and were 0.76 J/m² too high on average, most of all on nitrides, SiC and diamond, and their differences were worse than predicting none (1.04 against 0.54 J/m²). The dipole is unchecked. Where two metals' barriers were calculated to differ by 0.65 eV or more, the measured difference was typically a third of that, so a ranking of metals is the calculation's, and may not hold in real contacts. The 25 electron barriers that were calculated at 0.6 eV or less, with 1.5 eV or more for holes, were 0.5 eV too low on average. About a fifth of the library was added after this comparison: most of its magnets, ordered alloys and semimetals, every crystal of over 24 atoms, and those with Pr, Nd or a noble gas. Eleven electron barriers with those metals, seven of them Cr's, were then 0.77 eV off, or 0.43 without Cr on BN, which was 2.2 eV too low. Three more were stopped unfinished.", "properties": {"electron barrier": {"bar": "missed, with an error in a change of substrate of 0.63 eV, against a bar of 0.40 and 1.31 for predicting no change", "least_change_taken_as_resolved": "0.65 eV"}, "hole barrier": {"bar": "missed, with an error in a change of substrate of 0.80 eV, against a bar of 0.40 and 1.71 for predicting no change", "least_change_taken_as_resolved": "0.8 eV"}}, "failed": {"a barrier's change between two metals on one substrate": "an error of 0.44 eV, against a bar of 0.40 and 0.38 for predicting no change", "work of separation": "an error in a change of 1.04 J/m², against a bar of 0.45 and 0.54 for predicting no change"}}, "known_limit": "Against measurements of liquid metals on crystals with a gap, this method's works of separation did worse than predicting no change. They are those of ideal, clean faces, and can be many times the measured ones, above all on diamond, SiC and nitrides. Our DFT code often warns that a k-mesh, which is shifted off Γ, lacks the crystal's symmetry. For 107 bulk crystals with that warning, the HSE06 gaps were within 0.1 eV of VASP's. Its effect on the slabs is untested.", "warnings": ["GeSb₂Te₄ is a small ordered cell, which stands for a crystal whose mixed atoms are usually disordered. Its gap and band edges may differ from a random one's by a few tenths of an eV.", "Nothing tests how far the two crystals would react in time, or whether this interface could be grown. Other faces, endings or oxygen contents can give very different values."], "caution": "Some of these results are doubtful; see the notes after them.", "substrate": {"formula": "GeSb2Te4", "space_group": "R-3m", "lattice_lengths_A": [4.26, 4.26, 41.25], "face": "(0001)", "cells_in_the_ending": 1, "outer_planes_before_relaxing": "Te, Sb at 1.7 Å", "on_the_relaxed_bare_face": "each element's outermost atom lies at a depth of 0.0 Å for Te, 1.7 Å for Sb and 5.4 Å for Ge", "hse06_gap_eV": 0.12, "r2scan_rvv10_gap_without_spin_orbit_coupling_eV": 0.31, "spin_orbit_coupling_included": true, "bare_ionisation_energy_eV": 4.6, "bare_electron_affinity_eV": 4.48}, "film": {"formula": "Sb2Te", "space_group": "P-3m1", "lattice_lengths_A": [4.316, 4.316, 17.768], "face": "(0001)", "cells_in_the_ending": 1, "outer_planes_before_relaxing": "Sb, Sb at 1.5 Å", "on_the_relaxed_bare_face": "each element's outermost atom lies at a depth of 0.0 Å for Sb and 8.1 Å for Te", "note": "The lattice lengths are the unstrained crystal's, and the bare levels the strained film's.", "bare_work_function_eV": 4.19}, "fit": "1 cell of Sb₂Te(0001) on 1 of GeSb₂Te₄(0001), with [1-210] along [1-210], in 15.7 Å² and 23 atoms; the film is strained by −1.3% and −1.3% in the plane and +2.2% along its normal", "values": {"electron_barrier_eV": null, "hole_barrier_eV": null, "work_of_separation_J_per_m2": 0.39, "shortest_distance_across_A": 3.54, "interface_dipole_eV": null}, "standard_errors": {"electron_barrier_eV": null, "hole_barrier_eV": null, "interface_dipole_eV": null}, "definitions": {"electron_barrier_eV": "The substrate's conduction edge less the Fermi level.", "hole_barrier_eV": "The Fermi level less the substrate's valence edge.", "work_of_separation_J_per_m2": "The energy to part the interface into two relaxed slabs, with the film still strained.", "shortest_distance_across_A": "The shortest distance between an atom of the substrate and one of the film.", "interface_dipole_eV": "How far joining raises the film's levels against the substrate's, from where a common vacuum level puts them.", "standard_errors": "Rough allowances for tied endings, a field in a slab, charge in r²SCAN's bands or a semimetal's gap on the k-mesh. They aren't statistical, and leave out the method's own error."}, "search": ["the learned potential PET-MAD, with D3's dispersion, relaxed 32 placings of 2 pairs of endings, and has a work of separation of 0.45 J/m² for this one", "GeSb₂Te₄ ends, before relaxing and in one cell of its face, in Te, Sb at 1.7 Å", "Sb₂Te ends, before relaxing and in one cell of its face, in Sb, Sb at 1.5 Å"], "other_endings": null, "bonding": "shortest distance across 3.54 Å (Sb–Te, the film's atom first); contacts within 1.17 times their covalent radii and 0.7 Å of both atoms' shortest: none", "structure": {"cell_A": [[4.26, 0.0, 0.0], [-2.13, 3.689, 0.0], [0.0, 0.0, 56.0]], "symbols": "Te Sb Te Ge Te Sb Te Te Sb Te Ge Te Sb Te Te Sb Te Sb Te Sb Sb Sb Sb", "substrate_atoms": 14, "positions_from_the_learned_potential_A": [[0.0, 2.46, 6.75], [2.14, 1.23, 8.45], [0.0, 0.0, 10.46], [-0.0, 2.46, 12.12], [2.13, 1.23, 13.81], [2.13, 3.69, 15.82], [-0.0, 2.46, 17.52], [2.13, 1.23, 20.47], [0.0, 0.0, 22.17], [0.0, 2.46, 24.18], [2.13, 1.23, 25.87], [0.0, 0.0, 27.54], [-0.0, 2.46, 29.52], [2.13, 1.23, 31.24], [2.12, 1.23, 49.25], [-0.01, 2.46, 47.54], [2.12, 3.69, 45.55], [2.12, 1.23, 43.6], [-0.01, 2.46, 41.88], [2.12, 3.69, 39.25], [2.12, 1.22, 37.7], [-0.01, 2.46, 35.39], [2.12, 3.69, 33.84]], "relaxed_positions_A": [[0.0, 2.46, 6.75], [2.14, 1.23, 8.45], [0.0, 0.0, 10.46], [0.0, 2.46, 12.12], [2.13, 1.23, 13.81], [2.13, 3.69, 15.82], [0.0, 2.46, 17.52], [2.13, 1.23, 20.47], [0.0, 0.0, 22.17], [0.0, 2.46, 24.18], [2.13, 1.23, 25.87], [0.0, -0.0, 27.54], [-0.01, 2.47, 29.53], [2.13, 1.23, 31.25], [2.15, 1.21, 49.29], [0.02, 2.44, 47.59], [2.15, 3.67, 45.6], [2.15, 1.21, 43.65], [0.02, 2.44, 41.93], [2.15, 3.67, 39.29], [2.14, 1.21, 37.74], [-0.02, 2.47, 35.38], [2.1, 3.7, 33.83]], "largest_force_eV_per_A": 0.028}, "notes_on_the_results": {"warnings": ["Spin–orbit coupling may close or invert GeSb₂Te₄'s gap, so its edges may be out by a few tenths of an eV.", "The Fermi level has reached r²SCAN's own conduction band, whose carriers hold it back, so the barriers are less sure. The edges are read just behind the relaxed atoms.", "Sb₂Te has few states at its Fermi level, which its faces, strain or doping can therefore move, and it's calculated without spin–orbit coupling. On this k-mesh its slab shows a gap of 0.15 eV, within which that level is unsure, and the standard errors allow half of it.", "The comparison with measurements had no search of the whole zone, and took every spin–orbit shift from r²SCAN, so it doesn't test how the edges of GeSb₂Te₄ are found here."], "why_null": "Values of electron_barrier_eV, hole_barrier_eV, interface_dipole_eV and other_endings that aren't known to be sound are left out."}, "run_times": ["structure search with the learned potential PET-MAD and D3 (23 atoms): 88 s on 16 vCPUs (AMD EPYC).", "r²SCAN+rVV10 potentials and edges of a bulk crystal in our DFT code (7 atoms): 18 s on 16 vCPUs (Intel Xeon).", "HSE06 band edges of a bulk crystal in our DFT code (7 atoms): 31 s on 16 vCPUs (AMD EPYC).", "r²SCAN+rVV10 relaxation of a slab in our DFT code, 5 runs (9 to 23 atoms): 27 to 67 s each on 16 vCPUs (Intel Xeon).", "r²SCAN+rVV10 single point of a slab in our DFT code, 5 runs (9 to 23 atoms): 32 to 312 s each on 16 vCPUs (Intel Xeon).", "HSE06 band edges of GeSb₂Te₄, at listed points and over the zone, in our DFT code (7 atoms): 35 s on 16 vCPUs (Intel Xeon).", "HSE06 band edges of GeSb₂Te₄ over the zone, without and with spin–orbit coupling, each started from r²SCAN, in our DFT code (7 atoms): 131 s on 16 vCPUs (Intel Xeon)."]}